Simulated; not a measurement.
{"material": "amorphous Al₅₀Si₅₀ oxide", "family": "silicate, aluminate and oxynitride glasses", "design": {"Al": 50, "Mg": 0, "Sr": 0, "La": 0, "Y": 0, "Sc": 0, "Ta": 0, "Ti": 0, "nitrogen": 0}, "nominal_atomic_percent": {"Al": 18.18, "Si": 18.18, "O": 63.64}, "method": "One small cell of this glass, which a learned potential quenched from the melt. r²SCAN in the DFT code relaxed the atoms without spin, in a cell whose volume the potential had set, and HSE06 was run on the result. A gap lies between a cell's highest filled and lowest empty levels at Γ, so tail and defect states count. The formation energy is from the elements' crystals and O₂ and N₂ molecules, with no correction. The quench is many orders of magnitude faster than any real melt's, and the glass has no hydrogen or pores, so a deposited film may be denser or lighter. This composition may crystallise or unmix when it is really melted.", "check_against_measurements": "None of these values has been checked against measurements.", "atoms_in_the_cell": {"Al": 14, "O": 49, "Si": 14}, "shows_crystalline_order": false, "formation_energy_ev_per_atom": -3.006, "r2scan_gap_ev": 4.676, "hse06_gap_ev": 5.79, "relaxation": {"converged": true, "steps": 4, "energy_change_ev": -0.07, "largest_force_left_ev_per_angstrom": 0.055}, "structure_from_the_learned_potential": {"cubic_cell_side_angstrom": 10.157, "positions_angstrom": {"Al": [[9.693, 4.557, 1.579], [4.447, 5.043, 1.819], [1.335, 3.427, 6.983], [4.58, 7.363, 8.449], [3.791, 2.111, 7.121], [0.711, 9.807, 0.132], [5.087, 4.615, 7.443], [7.112, 2.923, 7.913], [0.124, 4.894, 4.537], [3.123, 5.296, 4.938], [6.718, 8.737, 9.376], [7.044, 3.751, 0.783], [2.751, 4.961, 9.192], [2.236, 3.92, 2.185]], "O": [[9.136, 3.608, 4.672], [10.056, 10.124, 6.774], [0.664, 0.734, 4.322], [8.136, 3.774, 2.201], [6.962, 4.75, 7.633], [9.236, 8.927, 3.643], [1.828, 1.805, 6.461], [3.273, 7.712, 7.433], [0.136, 3.243, 0.565], [7.386, 8.004, 5.203], [0.218, 0.114, 1.707], [4.365, 5.622, 8.758], [5.366, 3.458, 1.38], [6.677, 2.824, 4.279], [4.716, 1.07, 0.372], [2.72, 6.983, 4.897], [2.82, 3.597, 7.982], [4.373, 2.035, 5.471], [6.417, 7.201, 8.43], [5.065, 1.331, 2.966], [5.357, 6.448, 1.769], [7.096, 5.273, 0.001], [1.529, 4.528, 5.578], [7.745, 6.832, 2.883], [10.125, 3.368, 8.064], [3.796, 0.687, 8.049], [4.786, 8.497, 5.577], [8.607, 1.383, 3.175], [5.844, 8.62, 3.156], [7.848, 9.584, 8.43], [2.277, 9.449, 5.741], [2.424, 9.927, 10.098], [9.588, 6.458, 4.673], [7.046, 8.324, 0.826], [9.832, 0.984, 9.203], [4.46, 5.02, 5.948], [2.987, 4.797, 0.788], [2.912, 2.371, 1.879], [8.107, 1.713, 7.238], [4.88, 8.899, 9.364], [1.367, 5.939, 8.941], [3.448, 4.716, 3.265], [8.933, 6.385, 8.528], [6.348, 0.304, 4.993], [7.925, 2.837, 9.598], [9.814, 6.051, 0.803], [0.729, 4.495, 2.871], [5.36, 2.898, 7.814], [0.211, 8.295, 9.646]], "Si": [[8.164, 2.86, 3.667], [8.552, 7.539, 4.127], [5.561, 1.639, 4.49], [8.902, 0.44, 7.811], [3.861, 0.09, 9.508], [7.426, 5.913, 8.731], [1.166, 0.436, 5.828], [6.089, 8.886, 4.737], [9.776, 0.225, 3.175], [6.492, 7.545, 2.105], [9.633, 2.65, 9.401], [0.069, 6.706, 9.538], [4.446, 2.001, 1.659], [3.217, 8.136, 5.888]]}}, "structure_relaxed_by_dft": {"cubic_cell_side_angstrom": 10.157, "positions_angstrom": {"Al": [[9.685, 4.573, 1.566], [4.424, 5.056, 1.827], [1.324, 3.427, 6.982], [4.586, 7.358, 8.441], [3.777, 2.095, 7.123], [0.726, 9.8, 0.161], [5.093, 4.621, 7.445], [7.1, 2.914, 7.907], [0.122, 4.907, 4.543], [3.132, 5.313, 4.953], [6.735, 8.717, 9.383], [7.029, 3.761, 0.79], [2.744, 4.955, 9.19], [2.222, 3.904, 2.195]], "O": [[9.122, 3.623, 4.689], [10.04, 10.128, 6.762], [0.659, 0.759, 4.327], [8.134, 3.783, 2.201], [6.968, 4.743, 7.635], [9.227, 8.941, 3.644], [1.83, 1.8, 6.473], [3.285, 7.7, 7.425], [0.125, 3.252, 0.552], [7.386, 8.012, 5.204], [0.221, 0.147, 1.717], [4.363, 5.619, 8.768], [5.349, 3.458, 1.364], [6.663, 2.835, 4.289], [4.726, 1.062, 0.366], [2.728, 6.989, 4.883], [2.803, 3.593, 7.981], [4.381, 2.028, 5.478], [6.423, 7.183, 8.438], [5.042, 1.341, 2.968], [5.384, 6.424, 1.755], [7.15, 5.276, 0.009], [1.53, 4.523, 5.573], [7.762, 6.83, 2.896], [10.095, 3.376, 8.047], [3.815, 0.67, 8.052], [4.782, 8.518, 5.568], [8.598, 1.39, 3.189], [5.855, 8.595, 3.146], [7.847, 9.584, 8.43], [2.268, 9.445, 5.753], [2.437, 9.918, 10.113], [9.608, 6.479, 4.685], [7.082, 8.309, 0.827], [9.833, 0.993, 9.189], [4.469, 5.024, 5.955], [2.965, 4.797, 0.796], [2.89, 2.357, 1.853], [8.084, 1.703, 7.217], [4.889, 8.883, 9.377], [1.372, 5.942, 8.928], [3.441, 4.694, 3.277], [8.953, 6.394, 8.524], [6.362, 0.309, 4.956], [7.901, 2.835, 9.596], [9.842, 6.066, 0.804], [0.711, 4.482, 2.87], [5.348, 2.904, 7.825], [0.219, 8.305, 9.649]], "Si": [[8.158, 2.861, 3.681], [8.557, 7.549, 4.139], [5.556, 1.635, 4.485], [8.897, 0.438, 7.799], [3.867, 0.077, 9.51], [7.453, 5.905, 8.718], [1.164, 0.434, 5.827], [6.09, 8.886, 4.724], [9.773, 0.234, 3.185], [6.514, 7.529, 2.106], [9.614, 2.649, 9.394], [0.083, 6.714, 9.536], [4.426, 1.989, 1.652], [3.222, 8.143, 5.88]]}}, "run_times": ["a learned potential's quench at 7 K/ps in LAMMPS, 4 melts to a run, 4 runs (399 to 404 atoms): 4,184 to 4,229 s each on 4 vCPUs (AMD EPYC).", "a learned potential's quench of 6 small cells in LAMMPS (77 atoms): 222 s on 4 vCPUs (AMD EPYC).", "r²SCAN relaxation, 6 runs (77 atoms): 13 to 44 s each on 16 vCPUs (AMD EPYC).", "r²SCAN single point, 6 runs (77 atoms): 6 to 14 s each on 16 vCPUs (AMD EPYC, Intel Xeon).", "HSE06 single point, 6 runs (77 atoms): 20 to 66 s each on 16 vCPUs (AMD EPYC)."]}